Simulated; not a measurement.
{"material": "P4/mmm TaRu(101) on Fd-3m Ge(100)", "family": "metals on semiconductors and insulators", "design": {"substrate": "Ge", "film": "TaRu", "fit": 1}, "method": "One abrupt interface between two stoichiometric slabs in vacuum, at 0 K, with the film strained to the substrate. Each crystal was relaxed beforehand in r²SCAN+rVV10 in VASP. The learned potential PET-MAD ranked its faces and endings, and with D3 chose the arrangement, and but for a ferromagnet set the film's thinning and inner displacements and each slab's far face, which DFT holds as they are. r²SCAN+rVV10 in our DFT code (PAW, 480 eV, dipole correction) relaxed up to 6 Å on each side of the interface, and the same atoms of each slab alone, for up to three pairs of endings. The values are those of the pair with the highest work of separation less what its two cuts cost in the potential. Band edges are those of the unstrained bulk crystals in HSE06, plus any spin–orbit shift from r²SCAN in VASP, lined up by the atoms' potentials in each slab's middle, and followed to the interface along any field there.", "check_against_measurements": {"summary": "The barriers were compared with published measurements on 249 pairs, whatever face was measured and with a pair's two barriers related by its measured gap, and were 0.45 eV off for electrons and 0.53 for holes (root mean square), with the largest misses on wide gaps. Their differences between two substrates under one metal beat predicting none, though for electrons only narrowly without the gaps of over 5 eV, but those between two metals on one substrate didn't: they were 0.44 eV off against 0.38, though 70% of those measured at 0.2 eV or more had the right sign. The works were compared with those of 62 pairs, mostly from liquid drops on ceramics or glass and then raised by 28% (the median by which the solid metals' calculated surface energies exceed their liquids' measured surface tensions), and were 0.76 J/m² too high on average, most of all on nitrides, SiC and diamond, and their differences were worse than predicting none (1.04 against 0.54 J/m²). The dipole is unchecked. Where two metals' barriers were calculated to differ by 0.65 eV or more, the measured difference was typically a third of that, so a ranking of metals is the calculation's, and may not hold in real contacts. The 25 electron barriers that were calculated at 0.6 eV or less, with 1.5 eV or more for holes, were 0.5 eV too low on average. About a fifth of the library was added after this comparison: most of its magnets, ordered alloys and semimetals, every crystal of over 24 atoms, and those with Pr, Nd or a noble gas. Eleven electron barriers with those metals, seven of them Cr's, were then 0.77 eV off, or 0.43 without Cr on BN, which was 2.2 eV too low. Three more were stopped unfinished.", "properties": {"electron barrier": {"bar": "missed, with an error in a change of substrate of 0.63 eV, against a bar of 0.40 and 1.31 for predicting no change", "least_change_taken_as_resolved": "0.65 eV"}, "hole barrier": {"bar": "missed, with an error in a change of substrate of 0.80 eV, against a bar of 0.40 and 1.71 for predicting no change", "least_change_taken_as_resolved": "0.8 eV"}}, "failed": {"a barrier's change between two metals on one substrate": "an error of 0.44 eV, against a bar of 0.40 and 0.38 for predicting no change", "work of separation": "an error in a change of 1.04 J/m², against a bar of 0.45 and 0.54 for predicting no change"}}, "known_limit": "Against measurements of liquid metals on crystals with a gap, this method's works of separation did worse than predicting no change. They are those of ideal, clean faces, and can be many times the measured ones, above all on diamond, SiC and nitrides. Our DFT code often warns that a k-mesh, which is shifted off Γ, lacks the crystal's symmetry. For 107 bulk crystals with that warning, the HSE06 gaps were within 0.1 eV of VASP's. Its effect on the slabs is untested. A slab of diamond, Si, Ge or a Si–Ge alloy has its far face, away from the interface, capped with hydrogen, which the counts of atoms include.", "warnings": ["Nothing tests whether the two crystals would react, or whether this interface could be grown. Other faces, endings or oxygen contents can give very different values."], "substrate": {"formula": "Ge", "space_group": "Fd-3m", "lattice_lengths_A": [5.658, 5.658, 5.658], "face": "(100)", "cells_in_the_ending": 1, "outer_planes_before_relaxing": "Ge, Ge at 1.4 Å, Ge at 2.8 Å", "hse06_gap_eV": 0.67, "spin_orbit_coupling_included": true, "bare_ionisation_energy_eV": 4.46, "bare_electron_affinity_eV": 3.79}, "film": {"formula": "TaRu", "space_group": "P4/mmm", "lattice_lengths_A": [3.042, 3.042, 3.378], "face": "(101)", "cells_in_the_ending": 1, "outer_planes_before_relaxing": "TaRu, TaRu at 2.3 Å", "bare_work_function_eV": 4.73}, "fit": "6 cells of TaRu(101) on 5 of Ge(100), with [010] along [01-3], in 80.0 Å² and 162 atoms; the film is strained by −1.6% and −2.0% in the plane and +2.1% along its normal", "values": {"electron_barrier_eV": 0.54, "hole_barrier_eV": 0.13, "work_of_separation_J_per_m2": 2.7, "shortest_distance_across_A": 2.5, "interface_dipole_eV": 0.41}, "standard_errors": {}, "definitions": {"electron_barrier_eV": "The substrate's conduction edge less the Fermi level.", "hole_barrier_eV": "The Fermi level less the substrate's valence edge.", "work_of_separation_J_per_m2": "The energy to part the interface into two relaxed slabs, with the film still strained.", "shortest_distance_across_A": "The shortest distance between an atom of the substrate and one of the film.", "interface_dipole_eV": "How far joining raises the film's levels against the substrate's, from where a common vacuum level puts them."}, "search": ["the learned potential PET-MAD, with D3's dispersion, relaxed 32 placings, and has a work of separation of 2.94 J/m² for this one", "Ge ends, before relaxing and in one cell of its face, in Ge, Ge at 1.4 Å, Ge at 2.8 Å", "TaRu ends, before relaxing and in one cell of its face, in TaRu, TaRu at 2.3 Å"], "other_endings": [], "bonding": "shortest distance across 2.50 Å (Ru–Ge, the film's atom first); contacts within 1.17 times their covalent radii and 0.7 Å of both atoms' shortest: Ru–Ge 7.5 per nm² at 2.50–2.60 Å, Ta–Ge 15.0 per nm² at 2.70–3.24 Å", "structure": {"cell_A": [[4.001, 8.002, 0.0], [-8.002, 4.001, 0.0], [0.0, 0.0, 50.4]], "symbols": "Ge Ge Ge Ge Ge Ge Ge Ge Ge Ge Ge Ge Ge Ge Ge Ge H H Ge Ge Ge Ge Ge Ge Ge Ge Ge Ge Ge Ge Ge Ge Ge Ge H H Ge Ge Ge Ge Ge Ge Ge Ge Ge Ge Ge Ge Ge Ge Ge Ge H H Ge Ge Ge Ge Ge Ge Ge Ge Ge Ge Ge Ge Ge Ge Ge Ge H H Ge Ge Ge Ge Ge Ge Ge Ge Ge Ge Ge Ge Ge Ge Ge Ge H H Ta Ru Ta Ru Ta Ru Ta Ru Ta Ru Ta Ru Ta Ru Ta Ru Ta Ru Ta Ru Ta Ru Ta Ru Ta Ru Ta Ru Ta Ru Ta Ru Ta Ru Ta Ru Ta Ru Ta Ru Ta Ru Ta Ru Ta Ru Ta Ru Ta Ru Ta Ru Ta Ru Ta Ru Ta Ru Ta Ru Ta Ru Ta Ru Ta Ru Ta Ru Ta Ru Ta Ru", "substrate_atoms": 90, "positions_from_the_learned_potential_A": [[-4.0, 6.01, 8.28], [-4.0, 4.01, 9.66], [-2.0, 4.01, 11.06], [-2.0, 6.01, 12.49], [-4.0, 6.0, 13.9], [-4.0, 8.0, 15.32], [-2.0, 8.0, 16.73], [-2.0, 6.0, 18.15], [-4.0, 6.0, 19.56], [-4.0, 4.0, 20.97], [-2.0, 4.0, 22.39], [-2.0, 6.0, 23.8], [-4.01, 5.93, 25.25], [-4.0, 4.0, 26.81], [-1.9, 4.11, 28.14], [-1.83, 6.22, 29.47], [-2.81, 6.02, 7.33], [-5.19, 6.01, 7.34], [-4.0, 10.01, 8.28], [-4.0, 8.01, 9.66], [-2.0, 8.01, 11.06], [-2.0, 10.01, 12.49], [-4.0, 10.0, 13.9], [-4.0, 12.0, 15.32], [-6.0, 4.0, 16.73], [-2.0, 10.0, 18.15], [-4.0, 10.0, 19.56], [-4.0, 8.0, 20.97], [-2.0, 8.0, 22.39], [-2.0, 10.0, 23.8], [-4.02, 9.94, 25.19], [-4.07, 7.94, 26.61], [-2.0, 7.99, 27.87], [-2.19, 9.76, 29.46], [-2.81, 10.02, 7.33], [2.81, 6.01, 7.34], [0.01, 2.01, 8.28], [0.0, 0.01, 9.66], [-6.0, 4.01, 11.06], [-6.0, 6.01, 12.49], [-0.0, 2.0, 13.9], [-0.0, 4.0, 15.32], [-6.0, 8.0, 16.73], [-6.0, 6.0, 18.15], [0.0, 2.0, 19.56], [0.0, 0.0, 20.97], [-6.0, 4.0, 22.39], [-6.0, 6.0, 23.8], [-0.0, 2.0, 25.24], [-4.01, 11.92, 26.59], [-6.11, 3.87, 28.14], [-6.75, 5.94, 29.34], [-6.81, 6.02, 7.33], [-1.19, 2.01, 7.34], [0.01, 6.01, 8.28], [0.0, 4.01, 9.66], [-6.0, 8.01, 11.06], [2.0, 6.01, 12.49], [-0.0, 6.0, 13.9], [-0.0, 8.0, 15.32], [2.0, 8.0, 16.73], [2.0, 6.0, 18.15], [0.0, 6.0, 19.56], [-0.0, 4.0, 20.97], [-6.0, 8.0, 22.39], [2.0, 6.0, 23.8], [0.02, 6.06, 25.19], [0.01, 4.08, 26.59], [1.95, 4.02, 28.1], [2.0, 5.99, 29.63], [1.19, 6.02, 7.33], [-1.19, 6.01, 7.34], [-4.0, 2.01, 8.28], [0.0, 8.01, 9.66], [2.0, 8.01, 11.06], [-2.0, 2.0, 12.49], [-0.0, 10.0, 13.9], [-4.0, 4.0, 15.32], [-2.0, 4.0, 16.73], [-2.0, 2.0, 18.15], [-4.0, 2.0, 19.56], [-0.0, 8.0, 20.97], [2.0, 8.0, 22.39], [-2.0, 2.0, 23.8], [-3.99, 2.07, 25.25], [0.06, 8.06, 26.6], [2.04, 7.96, 28.09], [-1.28, 2.04, 29.33], [-2.81, 2.02, 7.33], [-1.19, 10.01, 7.34], [-2.7, 5.01, 43.07], [-5.36, 4.67, 42.82], [-4.71, 6.01, 40.74], [-3.36, 3.67, 40.76], [-2.77, 5.04, 38.43], [-5.44, 4.71, 38.43], [-4.87, 6.09, 36.06], [-3.49, 3.73, 36.26], [-3.29, 5.28, 33.86], [-6.05, 5.01, 33.68], [-5.28, 6.36, 31.53], [-4.01, 3.99, 31.75], [1.3, 3.01, 43.07], [-1.36, 2.67, 42.82], [-0.7, 4.01, 40.74], [0.64, 1.67, 40.76], [1.23, 3.04, 38.43], [-1.44, 2.71, 38.43], [-0.87, 4.09, 36.07], [0.5, 1.74, 36.27], [0.68, 3.33, 33.87], [-1.98, 2.98, 33.7], [-1.4, 4.29, 31.29], [-0.02, 2.0, 31.66], [-4.04, 2.34, 43.07], [-2.7, 10.01, 42.82], [-6.04, 3.34, 40.74], [-0.7, 9.0, 40.76], [-4.1, 2.37, 38.43], [-2.77, 10.04, 38.43], [-6.2, 3.43, 36.06], [-0.84, 9.07, 36.27], [-4.66, 2.66, 33.86], [-3.33, 10.34, 33.66], [-6.6, 3.7, 31.29], [-1.27, 9.3, 31.72], [-0.03, 0.34, 43.07], [1.3, 8.0, 42.82], [-2.04, 1.34, 40.74], [3.3, 7.0, 40.76], [-0.1, 0.37, 38.43], [1.23, 8.04, 38.43], [-2.2, 1.41, 36.07], [3.17, 7.07, 36.26], [-0.62, 0.64, 33.86], [0.66, 8.32, 33.78], [-2.74, 1.62, 31.52], [2.64, 7.35, 31.74], [-1.37, 7.68, 43.07], [-4.03, 7.34, 42.82], [-3.37, 8.68, 40.74], [-2.03, 6.34, 40.76], [-1.44, 7.71, 38.43], [-4.1, 7.37, 38.43], [-3.54, 8.77, 36.06], [-2.17, 6.4, 36.26], [-1.97, 7.98, 33.86], [-4.67, 7.67, 33.78], [-3.99, 9.04, 31.38], [-2.76, 6.69, 31.72], [2.63, 5.68, 43.07], [-0.03, 5.34, 42.82], [0.63, 6.68, 40.74], [1.97, 4.34, 40.76], [2.56, 5.71, 38.43], [-0.1, 5.37, 38.43], [0.45, 6.75, 36.06], [1.83, 4.41, 36.27], [2.04, 5.98, 33.85], [-0.71, 5.66, 33.65], [-0.02, 6.95, 31.38], [1.33, 4.65, 31.75]], "relaxed_positions_A": [[-4.0, 6.01, 8.28], [-4.0, 4.01, 9.66], [-2.0, 4.01, 11.06], [-2.0, 6.01, 12.49], [-4.0, 6.0, 13.9], [-4.0, 8.0, 15.32], [-2.0, 8.0, 16.73], [-2.0, 6.0, 18.15], [-4.0, 6.0, 19.56], [-4.0, 4.0, 20.97], [-2.0, 4.0, 22.39], [-2.0, 6.0, 23.8], [-4.01, 5.93, 25.24], [-4.01, 4.0, 26.81], [-1.91, 4.11, 28.16], [-1.77, 6.23, 29.47], [-2.81, 6.02, 7.33], [-5.19, 6.01, 7.34], [-4.0, 10.01, 8.28], [-4.0, 8.01, 9.66], [-2.0, 8.01, 11.06], [-2.0, 10.01, 12.49], [-4.0, 10.0, 13.9], [-4.0, 12.0, 15.32], [-6.0, 4.0, 16.73], [-2.0, 10.0, 18.15], [-4.0, 10.0, 19.56], [-4.0, 8.0, 20.97], [-2.0, 8.0, 22.39], [-2.0, 10.0, 23.8], [-4.01, 9.96, 25.18], [-4.06, 7.94, 26.58], [-2.0, 8.0, 27.86], [-2.22, 9.76, 29.47], [-2.81, 10.02, 7.33], [2.81, 6.01, 7.34], [0.01, 2.01, 8.28], [0.0, 0.01, 9.66], [-6.0, 4.01, 11.06], [-6.0, 6.01, 12.49], [0.0, 2.0, 13.9], [0.0, 4.0, 15.32], [-6.0, 8.0, 16.73], [-6.0, 6.0, 18.15], [0.0, 2.0, 19.56], [0.0, 0.0, 20.97], [-6.0, 4.0, 22.39], [-6.0, 6.0, 23.8], [0.0, 2.0, 25.25], [-4.0, 11.92, 26.6], [-6.1, 3.89, 28.17], [-6.75, 5.97, 29.33], [-6.81, 6.02, 7.33], [-1.19, 2.01, 7.34], [0.01, 6.01, 8.28], [0.0, 4.01, 9.66], [-6.0, 8.01, 11.06], [2.0, 6.01, 12.49], [0.0, 6.0, 13.9], [0.0, 8.0, 15.32], [2.0, 8.0, 16.73], [2.0, 6.0, 18.15], [0.0, 6.0, 19.56], [0.0, 4.0, 20.97], [-6.0, 8.0, 22.39], [2.0, 6.0, 23.8], [0.01, 6.04, 25.18], [-0.0, 4.08, 26.6], [1.98, 4.04, 28.07], [2.04, 5.99, 29.63], [1.19, 6.02, 7.33], [-1.19, 6.01, 7.34], [-4.0, 2.01, 8.28], [0.0, 8.01, 9.66], [2.0, 8.01, 11.06], [-2.0, 2.0, 12.49], [0.0, 10.0, 13.9], [-4.0, 4.0, 15.32], [-2.0, 4.0, 16.73], [-2.0, 2.0, 18.15], [-4.0, 2.0, 19.56], [0.0, 8.0, 20.97], [2.0, 8.0, 22.39], [-2.0, 2.0, 23.8], [-3.99, 2.07, 25.24], [0.06, 8.05, 26.58], [2.02, 7.95, 28.07], [-1.26, 2.03, 29.32], [-2.81, 2.02, 7.33], [-1.19, 10.01, 7.34], [-2.77, 5.04, 43.09], [-5.43, 4.7, 42.84], [-4.77, 6.04, 40.76], [-3.43, 3.7, 40.78], [-2.84, 5.07, 38.46], [-5.5, 4.74, 38.46], [-4.93, 6.12, 36.06], [-3.53, 3.75, 36.3], [-3.29, 5.28, 33.91], [-6.05, 5.02, 33.71], [-5.28, 6.33, 31.57], [-3.99, 3.99, 31.77], [1.23, 3.04, 43.09], [-1.43, 2.7, 42.84], [-0.77, 4.04, 40.76], [0.57, 1.7, 40.78], [1.17, 3.07, 38.46], [-1.5, 2.74, 38.46], [-0.93, 4.11, 36.07], [0.45, 1.77, 36.3], [0.69, 3.33, 33.88], [-1.95, 2.97, 33.69], [-1.35, 4.33, 31.35], [-0.0, 2.0, 31.59], [-4.1, 2.38, 43.09], [-2.76, 10.04, 42.84], [-6.1, 3.38, 40.76], [-0.76, 9.04, 40.78], [-4.17, 2.41, 38.46], [-2.84, 10.08, 38.46], [-6.25, 3.47, 36.07], [-0.89, 9.1, 36.3], [-4.64, 2.66, 33.9], [-3.31, 10.34, 33.68], [-6.62, 3.66, 31.36], [-1.22, 9.3, 31.72], [-0.1, 0.38, 43.09], [1.24, 8.04, 42.84], [-2.1, 1.38, 40.76], [3.24, 7.04, 40.78], [-0.17, 0.41, 38.46], [1.17, 8.07, 38.46], [-2.26, 1.44, 36.07], [3.14, 7.1, 36.3], [-0.61, 0.64, 33.89], [0.67, 8.31, 33.77], [-2.71, 1.64, 31.56], [2.65, 7.32, 31.72], [-1.43, 7.71, 43.09], [-4.1, 7.37, 42.84], [-3.44, 8.71, 40.76], [-2.09, 6.37, 40.78], [-1.5, 7.74, 38.46], [-4.17, 7.41, 38.46], [-3.59, 8.79, 36.08], [-2.21, 6.42, 36.31], [-1.96, 7.97, 33.89], [-4.65, 7.67, 33.78], [-3.97, 9.02, 31.42], [-2.77, 6.69, 31.72], [2.57, 5.71, 43.09], [-0.09, 5.37, 42.84], [0.56, 6.71, 40.76], [1.91, 4.37, 40.78], [2.5, 5.74, 38.46], [-0.17, 5.41, 38.46], [0.4, 6.78, 36.07], [1.78, 4.44, 36.29], [2.04, 5.98, 33.89], [-0.69, 5.66, 33.67], [-0.01, 6.96, 31.41], [1.37, 4.68, 31.72]], "largest_force_eV_per_A": 0.041}, "run_times": ["structure search with the learned potential PET-MAD and D3 (162 atoms): 182 s on 16 vCPUs (Intel Xeon).", "r²SCAN+rVV10 potentials and edges of a bulk crystal in our DFT code (2 atoms): 3 s on 16 vCPUs (AMD EPYC).", "HSE06 band edges of a bulk crystal in our DFT code (2 atoms): 4 s on 16 vCPUs (AMD EPYC).", "r²SCAN+rVV10 relaxation of a slab in our DFT code, 3 runs (72 to 162 atoms): 113 to 582 s each on 16 vCPUs (AMD EPYC).", "r²SCAN+rVV10 single point of a slab in our DFT code (162 atoms): 236 s on 60 vCPUs (AMD EPYC).", "r²SCAN+rVV10 single point of a slab in our DFT code, 2 runs (72 to 90 atoms): 117 to 127 s each on 16 vCPUs (AMD EPYC, Intel Xeon)."]}